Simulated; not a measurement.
{"formula": "Y2RhSi3", "space_group": "P6/mmm", "property": "orbital make-up of the electronic states", "method": {"name": "r²SCAN, with Löwdin's projections of the states", "program": "our DFT code", "known_error": "In our tests on 61 crystals, our DFT code and VASP agreed within 0.05 eV on a centre and 1 point on a share nine times in ten, but another choice of orbitals often changes a share by 10 to 60% of itself, and typically moves a centre by 0.1 eV, or by 0.3 for an early metal's d and 0.7 for a metal's p."}, "notes": ["Our DFT code projects the states on free atoms' orbitals, made orthogonal by Löwdin's method, and our own script averages over energy, so counts and shares are approximate.", "A shell's centre is the mean energy of the middle 80% of its filled states, over all its element's atoms, and its marks are the means around their 10% and 90% points. Its count includes its share of the bonds, so a formally empty shell has one too.", "Energies are from the Fermi level, and states are counted down to −12 eV, or −17 for Y 4d and Si 3p. A shell may have gaps between its marks, so its centre is a mean and needn't be a level. Weight in a distant band can pull a mark far out, and the centre too.", "Densities of states are of both spins, and are converged to about 5%, except beside narrow peaks and in dips. Those at the Fermi level are averaged over about 0.1 eV, so beside a steep edge they take in its tail.", "The rest of the states lies in shells that aren't named, such as most elements' outer s, or in no orbital, as between the atoms. Most metals' empty p shells aren't projected on, so their neighbours' counts and shares take in part of that weight.", "The d shell of Y is wide enough to take in part of the neighbours' states, so its weight in the filled states and at the Fermi level can be too high."], "structure": {"cell": {"a": 8.129, "c": 4.022}, "sites": [["Y", "1a", 0, 0, 0], ["Y", "3f", 0.5, 0, 0], ["Rh", "2d", "1/3", "2/3", 0.5], ["Si", "6m", 0.1671, 0.3342, 0.5]], "relaxed_in": "r²SCAN", "starting_structure": "a guess, made by putting other elements into another crystal's structure, and relaxing or resizing it with learned potentials"}, "values": {"filled_shells": {"Y 4d": {"electrons_per_atom": 2.1, "centre_eV": -2.68, "lower_mark_eV": -7.6, "upper_mark_eV": -0.5}, "Rh 4d": {"electrons_per_atom": 8.5, "centre_eV": -2.75, "lower_mark_eV": -4.6, "upper_mark_eV": -1.2}, "Si 3p": {"electrons_per_atom": 3.0, "centre_eV": -3.49, "lower_mark_eV": -7.2, "upper_mark_eV": -1.0}}, "states_at_the_fermi_level_per_eV_per_atom": 0.41, "mean_states_per_eV_per_atom_in_ranges_from_the_fermi_level": {"−1.5 to 0 eV": 0.52, "−0.3 to 0 eV": 0.37, "0 to 0.3 eV": 0.32, "0 to 1.5 eV": 0.32}, "shares_at_the_fermi_level_percent": {"Y 4d": 46, "Si 3p": 30, "Rh 4d": 15, "the rest": 9}, "states_at_the_fermi_level_per_eV_per_atom_of_its_element": {"Y 4d": 0.57, "Rh 4d": 0.36, "Si 3p": 0.25}}, "ground_state": {"method": "r²SCAN", "program": "our DFT code", "energy_above_hull_meV_per_atom": 0, "magnetic_order": "none"}, "notes_on_the_results": {"notes": ["Within 1.5 eV of the Fermi level the density of states, per eV and atom and averaged over about 0.1 eV, is highest (0.88) at −1.25 eV. Within 1.5 eV of the Fermi level it is lowest (0.27) at +1.05 eV."]}, "run_times": {"this_property": ["Our DFT code, r²SCAN single point with density of states (12 atoms, 225 k-points, 1,600-point k-mesh for the density of states): 13 s on 16 vCPUs (AMD EPYC)."]}}